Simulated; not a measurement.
{"material": "I4/mcm TiSb₂(101) on I4/mcm AgAuF₄(110)", "family": "metals on semiconductors and insulators", "design": {"substrate": "AgAuF4", "film": "TiSb2", "fit": 1}, "method": "One abrupt interface between two stoichiometric slabs in vacuum, at 0 K, with the film strained to the substrate. Indices are on the axes of each space group's standard setting. Each crystal was relaxed beforehand in r²SCAN+rVV10 in VASP. The learned potential PET-MAD ranked its faces and endings, and with D3 chose the arrangement, and but for magnetic metals and some other magnets set the film's thinning and inner displacements and each slab's far face, which DFT holds as they are. r²SCAN+rVV10 in our DFT code (PAW, 480 eV, dipole correction) relaxed up to 6 Å on each side of the interface, and the same atoms of each slab alone, for up to three pairs of endings. The values are those of the pair with the highest work of separation less the cost of its two cuts, which is the potential's less what the bare slabs gain in DFT. Band edges are those of the unstrained bulk crystals in HSE06, plus any spin–orbit shift from r²SCAN in VASP, lined up by the atoms' potentials in each slab's middle, and followed to the interface along any field there.", "check_against_measurements": {"summary": "The barriers were compared with published measurements on 249 pairs, whatever face was measured and with a pair's two barriers related by its measured gap, and were 0.45 eV off for electrons and 0.53 for holes (root mean square), with the largest misses on wide gaps. Their differences between two substrates under one metal beat predicting none, though for electrons only narrowly without the gaps of over 5 eV, but those between two metals on one substrate didn't: they were 0.44 eV off against 0.38, though 70% of those measured at 0.2 eV or more had the right sign. The works were compared with those of 62 pairs, mostly from liquid drops on ceramics or glass and then raised by 28% (the median by which the solid metals' calculated surface energies exceed their liquids' measured surface tensions), and were 0.76 J/m² too high on average, most of all on nitrides, SiC and diamond, and their differences were worse than predicting none (1.04 against 0.54 J/m²). The dipole is unchecked. Where two metals' barriers were calculated to differ by 0.65 eV or more, the measured difference was typically a third of that, so a ranking of metals is the calculation's, and may not hold in real contacts. The 25 electron barriers that were calculated at 0.6 eV or less, with 1.5 eV or more for holes, were 0.5 eV too low on average. About a fifth of the library was added after this comparison: most of its magnets, ordered alloys and semimetals, every crystal of over 24 atoms, and those with Pr, Nd or a noble gas. Eleven electron barriers with those metals, seven of them Cr's, were then 0.77 eV off, or 0.43 without Cr on BN, which was 2.2 eV too low. Three more were stopped unfinished.", "properties": {"electron barrier": {"bar": "missed, with an error in a change of substrate of 0.63 eV, against a bar of 0.40 and 1.31 for predicting no change", "least_change_taken_as_resolved": "0.65 eV"}, "hole barrier": {"bar": "missed, with an error in a change of substrate of 0.80 eV, against a bar of 0.40 and 1.71 for predicting no change", "least_change_taken_as_resolved": "0.8 eV"}}, "failed": {"a barrier's change between two metals on one substrate": "an error of 0.44 eV, against a bar of 0.40 and 0.38 for predicting no change", "work of separation": "an error in a change of 1.04 J/m², against a bar of 0.45 and 0.54 for predicting no change"}}, "known_limit": "Against measurements of liquid metals on crystals with a gap, this method's works of separation did worse than predicting no change. They are those of ideal, clean faces, and can be many times the measured ones, above all on diamond, SiC and nitrides. Our DFT code often warns that a k-mesh, which is shifted off Γ, lacks the crystal's symmetry. For 107 bulk crystals with that warning, the HSE06 gaps were within 0.1 eV of VASP's. Its effect on the slabs is untested.", "warnings": ["Nothing tests how far the two crystals would react in time, or whether this interface could be grown. Other faces, endings or oxygen contents can give very different values."], "caution": "Some of these results are doubtful; see the notes after them.", "substrate": {"formula": "AgAuF4", "space_group": "I4/mcm", "lattice_lengths_A": [5.623, 5.623, 10.803], "face": "(110)", "cells_in_the_ending": 1, "outer_planes_before_relaxing": "Ag, F₂ at 0.6 Å, Au₂F₄ at 2.0 Å (the cut goes through a plane of Ag₂, and leaves it partly filled, with Ag)", "on_the_relaxed_bare_face": "each element's outermost atom lies at a depth of 0.0 Å for Ag, 0.2 Å for F and 1.6 Å for Au", "hse06_gap_eV": 2.3, "r2scan_rvv10_gap_without_spin_orbit_coupling_eV": 1.03, "spin_orbit_coupling_included": true, "bare_ionisation_energy_eV": 6.84, "bare_electron_affinity_eV": 4.54}, "film": {"formula": "TiSb2", "space_group": "I4/mcm", "lattice_lengths_A": [6.677, 6.677, 5.785], "face": "(101)", "cells_in_the_ending": 1, "outer_planes_before_relaxing": "Sb, Ti at 0.4 Å, Sb at 0.9 Å, Sb at 2.2 Å", "on_the_relaxed_bare_face": "each element's outermost atom lies at a depth of 0.0 Å for Sb and 0.6 Å for Ti", "note": "The lattice lengths are the unstrained crystal's, and the bare levels the strained film's.", "bare_work_function_eV": 4.43}, "fit": "3 cells of TiSb₂(101) on 2 of AgAuF₄(110), with [010] along [1-11], in 85.9 Å² and 198 atoms; the film is strained by +1.6% and −4.5% in the plane and +1.9% along its normal", "values": {"electron_barrier_eV": 0.79, "hole_barrier_eV": 1.51, "work_of_separation_J_per_m2": 4.61, "shortest_distance_across_A": 1.8, "interface_dipole_eV": -0.9}, "standard_errors": {}, "definitions": {"electron_barrier_eV": "The substrate's conduction edge less the Fermi level.", "hole_barrier_eV": "The Fermi level less the substrate's valence edge.", "work_of_separation_J_per_m2": "The energy to part the interface into two relaxed slabs, with the film still strained.", "shortest_distance_across_A": "The shortest distance between an atom of the substrate and one of the film.", "interface_dipole_eV": "How far joining raises the film's levels against the substrate's, from where a common vacuum level puts them."}, "search": ["the learned potential PET-MAD, with D3's dispersion, relaxed 32 placings, and has a work of separation of 2.80 J/m² for this one", "AgAuF₄ ends, before relaxing and in one cell of its face, in Ag, F₂ at 0.6 Å, Au₂F₄ at 2.0 Å (the cut goes through a plane of Ag₂, and leaves it partly filled, with Ag)", "TiSb₂ ends, before relaxing and in one cell of its face, in Sb, Ti at 0.4 Å, Sb at 0.9 Å, Sb at 2.2 Å"], "other_endings": [], "bonding": "shortest distance across 1.80 Å (Ti–F, the film's atom first); contacts within 1.17 times their covalent radii and 0.7 Å of both atoms' shortest: Ti–F 16.3 per nm² at 1.80–2.16 Å, Sb–F 1.2 per nm² at 2.06 Å, Sb–Au 8.1 per nm² at 2.53–2.75 Å, Sb–Ag 2.3 per nm² at 2.78–2.81 Å", "structure": {"cell_A": [[6.707, 0.0, 0.0], [2.722, 12.809, 0.0], [0.0, 0.0, 50.4]], "symbols": "Ag F F Au Au F F F F F F Ag Ag F F Au Au F F F F F F Ag Ag F F Au Au F F F F F F Ag Ag F F Au Au F F F F F F Ag Ag F F Au Au F F F F F F Ag Ag F F Au Au F F F F F F Ag Ag F F Au Au F F F F F F Ag Ag F F Au Au F F F F F F Ag Ag F F Au Au F F F F F F Ag Ag F F Au Au F F F F F F Ag Ag F F Au Au F F F F F F Ag Ag F F Au Au F F F F F F Ag Sb Ti Sb Sb Ti Sb Sb Ti Sb Sb Ti Sb Sb Ti Sb Sb Ti Sb Sb Ti Sb Sb Ti Sb Sb Ti Sb Sb Ti Sb Sb Ti Sb Sb Ti Sb Sb Ti Sb Sb Ti Sb Sb Ti Sb Sb Ti Sb Sb Ti Sb Sb Ti Sb", "substrate_atoms": 144, "positions_from_the_learned_potential_A": [[4.52, 1.57, 7.01], [2.36, 0.95, 7.18], [6.67, 2.22, 7.19], [1.17, 1.59, 8.59], [3.54, 4.79, 8.87], [5.19, 0.29, 8.88], [3.89, 2.89, 8.86], [1.65, 4.41, 8.85], [5.43, 5.17, 8.86], [6.74, 2.29, 10.01], [2.34, 0.91, 10.0], [6.9, 4.8, 10.73], [4.53, 1.6, 10.85], [4.67, 4.0, 11.45], [2.41, 5.61, 11.45], [3.54, 4.8, 12.82], [1.18, 1.6, 12.82], [0.89, 3.54, 12.82], [6.18, 6.07, 12.82], [5.95, 1.3, 12.82], [3.12, 1.9, 12.82], [2.42, 5.62, 14.21], [4.65, 3.98, 14.21], [4.53, 1.6, 14.81], [6.89, 4.8, 14.81], [2.29, 0.78, 15.41], [6.77, 2.42, 15.41], [1.18, 1.6, 16.8], [3.54, 4.8, 16.8], [5.24, 0.34, 16.8], [3.83, 2.86, 16.8], [1.6, 4.5, 16.8], [5.47, 5.1, 16.8], [6.77, 2.42, 18.19], [2.29, 0.78, 18.19], [6.89, 4.8, 18.79], [4.53, 1.6, 18.79], [4.65, 3.98, 19.38], [2.42, 5.62, 19.38], [3.54, 4.8, 20.77], [1.18, 1.6, 20.77], [0.89, 3.54, 20.77], [6.18, 6.07, 20.77], [5.95, 1.3, 20.77], [3.12, 1.9, 20.77], [2.42, 5.62, 22.16], [4.65, 3.98, 22.16], [4.53, 1.6, 22.76], [6.89, 4.8, 22.76], [2.29, 0.78, 23.36], [6.77, 2.42, 23.36], [1.18, 1.6, 24.75], [3.54, 4.8, 24.75], [5.24, 0.34, 24.75], [3.83, 2.86, 24.75], [1.6, 4.5, 24.75], [5.47, 5.1, 24.75], [6.76, 2.38, 26.13], [2.25, 0.74, 26.11], [7.05, 4.84, 26.79], [4.36, 1.79, 26.85], [5.29, 3.74, 27.86], [2.39, 5.89, 27.45], [3.29, 4.72, 29.06], [7.05, 2.33, 29.1], [7.53, 4.3, 29.47], [5.68, 6.38, 27.96], [4.39, 1.82, 29.53], [2.52, 3.21, 27.77], [7.76, 7.04, 29.89], [2.42, 2.89, 31.04], [5.66, 5.47, 29.91], [2.53, 7.97, 7.01], [7.08, 7.35, 7.18], [4.68, 8.62, 7.19], [5.89, 8.0, 8.59], [8.26, 11.2, 8.87], [3.2, 6.7, 8.88], [8.6, 9.3, 8.86], [6.36, 10.82, 8.85], [3.44, 11.57, 8.86], [4.75, 8.7, 10.01], [7.05, 7.32, 10.0], [4.9, 11.21, 10.73], [2.54, 8.01, 10.85], [2.67, 10.4, 11.45], [7.12, 12.02, 11.45], [8.25, 11.21, 12.82], [5.89, 8.01, 12.82], [5.6, 9.95, 12.82], [4.19, 12.47, 12.82], [3.95, 7.71, 12.82], [7.83, 8.3, 12.82], [7.14, 12.03, 14.21], [2.66, 10.39, 14.21], [2.54, 8.01, 14.81], [4.9, 11.21, 14.81], [7.01, 7.19, 15.41], [4.78, 8.83, 15.41], [5.89, 8.01, 16.8], [8.25, 11.21, 16.8], [3.25, 6.74, 16.8], [8.54, 9.27, 16.8], [6.31, 10.91, 16.8], [3.48, 11.51, 16.8], [4.78, 8.83, 18.19], [7.01, 7.19, 18.19], [4.9, 11.21, 18.79], [2.54, 8.01, 18.79], [2.66, 10.39, 19.38], [7.14, 12.03, 19.38], [8.25, 11.21, 20.77], [5.89, 8.01, 20.77], [5.6, 9.95, 20.77], [4.19, 12.47, 20.77], [3.95, 7.71, 20.77], [7.83, 8.3, 20.77], [7.14, 12.03, 22.16], [2.66, 10.39, 22.16], [2.54, 8.01, 22.76], [4.9, 11.21, 22.76], [7.01, 7.19, 23.36], [4.78, 8.83, 23.36], [5.89, 8.01, 24.75], [8.25, 11.21, 24.75], [3.25, 6.74, 24.75], [8.54, 9.27, 24.75], [6.31, 10.91, 24.75], [3.48, 11.51, 24.75], [4.85, 8.78, 26.21], [7.12, 7.19, 26.0], [4.86, 11.21, 26.62], [2.53, 7.98, 26.79], [2.84, 10.06, 27.45], [6.84, 12.39, 27.57], [7.5, 11.79, 29.48], [5.58, 8.46, 28.92], [4.5, 10.9, 28.96], [6.62, 0.3, 28.89], [3.8, 7.79, 29.6], [7.22, 9.16, 28.08], [2.39, 0.82, 29.33], [3.28, 12.09, 31.13], [2.28, 9.52, 29.58], [5.53, 1.35, 43.39], [3.76, 12.23, 42.85], [2.13, 1.96, 42.66], [6.7, 3.6, 41.36], [7.59, 6.21, 40.71], [0.07, 0.24, 40.3], [2.11, 1.77, 38.99], [7.63, 4.37, 38.53], [5.43, 2.7, 38.08], [2.89, 12.74, 36.77], [1.09, 2.51, 36.4], [6.66, 5.16, 35.87], [5.52, 2.45, 34.67], [1.16, 0.76, 34.07], [2.1, 3.37, 33.87], [6.57, 4.86, 32.39], [4.83, 12.16, 30.2], [6.6, 1.97, 31.78], [1.97, 5.62, 43.39], [4.19, 3.69, 42.85], [5.27, 6.23, 42.66], [3.14, 7.87, 41.36], [4.03, 10.48, 40.71], [3.21, 4.51, 40.3], [5.26, 6.04, 38.99], [4.07, 8.64, 38.53], [1.87, 6.97, 38.08], [3.31, 4.2, 36.77], [4.25, 6.81, 36.28], [3.08, 9.42, 35.83], [1.94, 6.71, 34.5], [4.31, 4.97, 34.05], [5.2, 7.62, 33.47], [3.04, 9.24, 32.25], [4.22, 3.09, 30.79], [3.29, 5.88, 31.44], [5.11, 9.88, 43.39], [7.33, 7.96, 42.85], [8.42, 10.49, 42.66], [6.28, 12.14, 41.36], [4.45, 1.94, 40.71], [6.36, 8.78, 40.3], [8.4, 10.31, 38.99], [4.49, 0.1, 38.53], [5.01, 11.24, 38.08], [6.46, 8.47, 36.77], [7.39, 11.05, 36.35], [3.49, 0.81, 35.87], [5.12, 10.99, 34.5], [7.42, 9.28, 34.08], [8.34, 11.85, 33.65], [3.56, 0.6, 32.38], [7.68, 7.42, 31.66], [6.54, 10.02, 31.09]], "relaxed_positions_A": [[4.52, 1.57, 7.01], [2.36, 0.95, 7.18], [6.67, 2.22, 7.19], [1.17, 1.59, 8.59], [3.54, 4.79, 8.87], [5.19, 0.29, 8.88], [3.89, 2.89, 8.86], [1.65, 4.41, 8.85], [5.43, 5.17, 8.86], [6.74, 2.29, 10.01], [2.34, 0.91, 10.0], [6.9, 4.8, 10.73], [4.53, 1.6, 10.85], [4.67, 4.0, 11.45], [2.41, 5.61, 11.45], [3.54, 4.8, 12.82], [1.18, 1.6, 12.82], [0.89, 3.54, 12.82], [6.18, 6.07, 12.82], [5.95, 1.3, 12.82], [3.12, 1.9, 12.82], [2.42, 5.62, 14.21], [4.65, 3.98, 14.21], [4.53, 1.6, 14.81], [6.89, 4.8, 14.81], [2.29, 0.78, 15.41], [6.77, 2.42, 15.41], [1.18, 1.6, 16.8], [3.54, 4.8, 16.8], [5.24, 0.34, 16.8], [3.83, 2.86, 16.8], [1.6, 4.5, 16.8], [5.47, 5.1, 16.8], [6.77, 2.42, 18.19], [2.29, 0.78, 18.19], [6.89, 4.8, 18.79], [4.53, 1.6, 18.79], [4.65, 3.98, 19.38], [2.42, 5.62, 19.38], [3.54, 4.8, 20.77], [1.18, 1.6, 20.77], [0.89, 3.54, 20.77], [6.18, 6.07, 20.77], [5.95, 1.3, 20.77], [3.12, 1.9, 20.77], [2.42, 5.62, 22.16], [4.65, 3.98, 22.16], [4.53, 1.6, 22.76], [6.89, 4.8, 22.76], [2.29, 0.78, 23.36], [6.77, 2.42, 23.36], [1.18, 1.6, 24.75], [3.54, 4.8, 24.75], [5.24, 0.34, 24.75], [3.83, 2.86, 24.75], [1.6, 4.5, 24.75], [5.47, 5.1, 24.75], [6.78, 2.54, 26.07], [2.24, 0.81, 26.3], [6.97, 4.91, 26.72], [4.75, 1.6, 26.72], [4.62, 3.6, 28.79], [2.71, 5.95, 27.43], [3.36, 6.1, 29.41], [5.91, 3.1, 30.63], [7.92, 4.48, 29.05], [5.62, 6.24, 27.99], [3.41, 1.5, 28.78], [2.78, 3.37, 27.08], [7.67, 7.41, 30.24], [2.8, 3.14, 30.72], [5.95, 5.81, 30.08], [2.53, 7.97, 7.01], [7.08, 7.35, 7.18], [4.68, 8.62, 7.19], [5.89, 8.0, 8.59], [8.26, 11.2, 8.87], [3.2, 6.7, 8.88], [8.6, 9.3, 8.86], [6.36, 10.82, 8.85], [3.44, 11.57, 8.86], [4.75, 8.7, 10.01], [7.05, 7.32, 10.0], [4.9, 11.21, 10.73], [2.54, 8.01, 10.85], [2.67, 10.4, 11.45], [7.12, 12.02, 11.45], [8.25, 11.21, 12.82], [5.89, 8.01, 12.82], [5.6, 9.95, 12.82], [4.19, 12.47, 12.82], [3.95, 7.71, 12.82], [7.83, 8.3, 12.82], [7.14, 12.03, 14.21], [2.66, 10.39, 14.21], [2.54, 8.01, 14.81], [4.9, 11.21, 14.81], [7.01, 7.19, 15.41], [4.78, 8.83, 15.41], [5.89, 8.01, 16.8], [8.25, 11.21, 16.8], [3.25, 6.74, 16.8], [8.54, 9.27, 16.8], [6.31, 10.91, 16.8], [3.48, 11.51, 16.8], [4.78, 8.83, 18.19], [7.01, 7.19, 18.19], [4.9, 11.21, 18.79], [2.54, 8.01, 18.79], [2.66, 10.39, 19.38], [7.14, 12.03, 19.38], [8.25, 11.21, 20.77], [5.89, 8.01, 20.77], [5.6, 9.95, 20.77], [4.19, 12.47, 20.77], [3.95, 7.71, 20.77], [7.83, 8.3, 20.77], [7.14, 12.03, 22.16], [2.66, 10.39, 22.16], [2.54, 8.01, 22.76], [4.9, 11.21, 22.76], [7.01, 7.19, 23.36], [4.78, 8.83, 23.36], [5.89, 8.01, 24.75], [8.25, 11.21, 24.75], [3.25, 6.74, 24.75], [8.54, 9.27, 24.75], [6.31, 10.91, 24.75], [3.48, 11.51, 24.75], [4.75, 8.59, 26.22], [7.11, 7.17, 26.0], [4.72, 10.82, 26.64], [2.44, 8.09, 26.82], [2.64, 10.3, 27.27], [6.14, 12.15, 27.85], [7.67, 12.37, 30.86], [5.46, 8.79, 28.87], [4.2, 11.48, 29.18], [6.9, 0.16, 27.68], [3.6, 8.64, 29.58], [7.22, 8.95, 28.03], [1.19, 2.13, 28.62], [4.46, 13.42, 30.42], [1.92, 10.35, 29.4], [5.48, 1.27, 43.7], [3.71, 12.15, 43.16], [2.07, 1.88, 42.97], [6.64, 3.52, 41.67], [7.54, 6.13, 41.01], [0.01, 0.16, 40.61], [2.06, 1.7, 39.3], [7.58, 4.29, 38.83], [5.37, 2.63, 38.38], [2.84, 12.66, 37.08], [1.03, 2.47, 36.66], [6.56, 5.07, 36.17], [5.42, 2.36, 34.74], [1.1, 0.7, 34.36], [1.95, 3.35, 33.97], [6.49, 4.81, 32.62], [4.58, 13.07, 28.36], [6.93, 1.07, 31.74], [1.91, 5.54, 43.7], [4.13, 3.61, 43.16], [5.22, 6.15, 42.97], [3.08, 7.79, 41.67], [3.97, 10.4, 41.01], [3.16, 4.43, 40.61], [5.2, 5.97, 39.3], [4.01, 8.56, 38.83], [1.81, 6.9, 38.38], [3.26, 4.12, 37.08], [4.19, 6.75, 36.61], [3.02, 9.37, 36.16], [1.85, 6.68, 34.85], [4.23, 4.95, 34.37], [5.11, 7.63, 33.83], [2.88, 9.22, 32.4], [2.71, 3.4, 28.88], [3.23, 6.0, 31.94], [5.05, 9.81, 43.7], [7.27, 7.88, 43.16], [8.36, 10.42, 42.97], [6.22, 12.06, 41.67], [4.39, 1.86, 41.01], [6.3, 8.7, 40.61], [8.34, 10.23, 39.3], [4.43, 0.03, 38.83], [4.95, 11.17, 38.38], [6.4, 8.39, 37.08], [7.33, 10.99, 36.7], [3.43, 0.81, 36.17], [5.08, 10.96, 34.79], [7.36, 9.26, 34.43], [8.32, 11.74, 34.03], [3.5, 0.68, 32.86], [7.53, 7.43, 32.07], [6.42, 10.06, 31.11]], "largest_force_eV_per_A": 0.032}, "notes_on_the_results": {"warnings": ["AgAuF₄'s bare levels, and so the dipole, are those of its partly filled plane, and may be far from a real surface's. So may the line-up, where the crystals hardly bond.", "The joined cell has rearranged, moving an atom of F in AgAuF₄ by 4.6 Å and an atom of Ti in TiSb₂ by 4.1 Å, and another search could end elsewhere.", "The crystals have begun to react or mix, and the values include that. These atoms have lost at least half of their shortest bonds to their own crystal, and are bonded to the other: 4 Au of AgAuF₄ (from F to Sb), 9 F of AgAuF₄ (from Au to Ti), 1 F of AgAuF₄ (from Au to Sb), 2 Ti of TiSb₂ (from Sb to F) and 1 Sb of TiSb₂ (from Ti to F)."]}, "run_times": ["structure search with the learned potential PET-MAD and D3 (198 atoms): 731 s on 16 vCPUs (AMD EPYC).", "r²SCAN+rVV10 potentials and edges of a bulk crystal in our DFT code (12 atoms): 5 s on 16 vCPUs (AMD EPYC).", "HSE06 band edges of a bulk crystal in our DFT code (12 atoms): 8 s on 16 vCPUs (AMD EPYC).", "r²SCAN+rVV10 relaxation of a slab in our DFT code, 3 runs (54 to 198 atoms): 131 to 3,962 s each on 16 vCPUs (Intel Xeon).", "r²SCAN+rVV10 single point of a slab in our DFT code, 2 runs (144 to 198 atoms): 187 to 652 s each on 60 vCPUs (AMD EPYC, Intel Xeon).", "r²SCAN+rVV10 single point of a slab in our DFT code (54 atoms): 146 s on 16 vCPUs (Intel Xeon)."]}